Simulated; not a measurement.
{"reaction": "Cu(hfac) + H2 → CuH2(hfac)", "what": "Oxidative addition in the gas: the metal inserts into the H–H bond of H2.", "abbreviations": {"hfac": "hexafluoroacetylacetonate, C5HO2F6"}, "about": "One reaction of two uncharged molecules in the gas. The first is a precursor for atomic layer or chemical vapour deposition, a fragment of one or the product of its earlier exchanges, and the other a co-reactant, etchant, by-product or radical that it may meet. Such reactions run where doses overlap, and are only analogues of those on a surface. The reaction was listed by rule, so the same pair may react faster in another way, and its molecules may never have been made. Each is taken as a monomer, though some, such as BH3 and many of Al's, dimerise. Formulas show which atoms are joined, and no multiple bonds.", "method": {"program": "PySCF 2.15.1, in Gaussian basis sets with density fitting. Elements beyond Kr have scalar-relativistic core potentials, and lighter ones no relativity.", "search": "The learned potential OrbMol-v2 searched each molecule's shapes, conformers and spins. It sought the path from random guesses with the bonds half made, and by drawing the free molecules together, and followed each saddle down on both sides. Isomers of one complex are taken to interconvert freely.", "structures": "The lowest few forms of each molecule and the lowest path's saddles were relaxed in ωB97X-D3(BJ), in def2-TZVP with def2-SVP on C and H. So were that path's intermediates, and the reactants' complex and the deepest one where the potential binds them by over 34 kJ/mol, in one whole spin. That functional also gave the harmonic vibrations (by finite differences), the dipoles, the Mayer bond orders and the Hirshfeld charges, whose free atoms are spherical, spin-restricted Hartree–Fock ones.", "energies": "Single points on those structures in def2-TZVPD, with no counterpoise correction. ωB97M-V is the main method, and each molecule has the spin that is lowest in it. Open shells are unrestricted, and so is a singlet saddle, pair's complex or molecule with a partly filled d shell, where ωB97X-D3(BJ) finds that lower. Those states were tested for stability only in that functional, from which the others start. The d⁰ molecules of Cr, Ru and Os were tested too, unless a doubt says otherwise, but are taken as open shells only where all four functionals prefer that by 8 kJ/mol or more, since exact exchange favours it. Other singlet molecules are restricted and untested. r²SCAN has no exact exchange, and usually puts barriers too low. Spin–orbit coupling is left out, but for the levels of free O, OH and halogen atoms, which are from separate first-order PBE0 runs in our DFT code.", "thermal_terms": "Ideal gases at 1 bar, of rigid rotors with unscaled harmonic vibrations, each in one conformer. The entropy of modes under about 100 cm⁻¹ is damped by Grimme's formula. All the methods share these terms."}, "known_errors": ["Against measurements on small molecules, ωB97M-V missed three of our five marks. Its reaction enthalpies are off by 7 kJ/mol on average (8%) in 27 cases with no transition metal, which passed, and by 20 (24%) in 14 with one, which missed. Its 16 rates of abstraction are off threefold on average, which passed. Its 12 other rates are off twentyfold, and their changes between like cases by 106%, which missed. The worst are its only two of transition metals: Ti(NMe2)4 with NH3 is ten million times too slow, for no known reason, and Fe(CO)4 with H2, which changes spin, 20,000 times too fast. Its 20 activation energies are off by 7 kJ/mol (42%), which missed. In that order CCSD(T), which lacks that Ti case, is off by 6%, 16%, elevenfold, eightfold and 21%. Four more cases have no calculated rate. Nearly all the rates are of silanes and germanes, and none is of Mo, W, Ru, Rh or Ir, nor of an exchange between centres, a silylation, an addition to an oxo or a transfer of O.", "In 47 random cases with a rate, most of them small, a separate search from other random starts gave one over ten times higher in 1 (2%), by 300,000 times, and over ten times lower in 2.", "DFT refines only the potential's lowest saddle for a stage, unless that fails. "], "caution": "Some of these results are doubtful; see the notes after them.", "molecules": {"Cu(hfac)": {"spin": "singlet", "charges_e": ["Cu +0.47"], "dipole_D": 3.05, "symmetry_number": 2}, "H2": {"spin": "singlet", "reacting_bonds": ["H–H 0.76 Å, order 1.00"], "dipole_D": 0.0, "symmetry_number": 2}, "CuH2(hfac)": {"spin": "triplet", "reacting_bonds": ["Cu–H 1.52 Å, order 0.83", "Cu–H 1.74 Å, order 0.44"], "charges_e": ["Cu +0.54"], "dipole_D": 0.74, "symmetry_number": 1}}, "the_parted_bond_in_the_product": "H–H 2.45 Å, order 0.00", "reaction_enthalpy_at_298_K_kJ_mol": {"ωB97M-V": 278.5, "PW6B95-D3(BJ)": 269.6, "PBE0-D3(BJ)": 248.1, "r²SCAN-D4": 197.7, "range": "80.8 kJ/mol, 33% of their mean size", "signs": "agree"}, "of_which_zero_point_kJ_mol": -2.7, "reaction_entropy_at_298_K_J_mol_K": -86.7, "ωB97M-V_reaction_free_energy_at_1_bar_kJ_mol": {"100 °C": 311.1, "200 °C": 320.0, "300 °C": 328.8, "400 °C": 337.5}, "paths": [{"whole_spin": "singlet", "tries": 264, "path": "None was found, which doesn't show that the reaction is slow."}, {"whole_spin": "triplet", "tries": 240, "path": "The lowest found, which DFT didn't confirm whole, so it has no rate. A lower one may exist.", "stages": [{"no_way_in": "The potential has a fall into an intermediate with both the old and the new bonds, but in ωB97X-D3(BJ) that starts 236 kJ/mol above the free reactants in their lowest states, so it says nothing of their barrier."}, {"no_saddle_in_DFT": "The potential has one between an intermediate with both the old and the new bonds and the product. DFT converged no saddle from it.", "electronic_energy_of_the_potentials_saddle_over_the_free_reactants_kJ_mol": {"ωB97M-V": 388.9, "PW6B95-D3(BJ)": 297.4, "PBE0-D3(BJ)": 274.4, "r²SCAN-D4": 233.1, "range": "155.8 kJ/mol, 52% of their mean size", "signs": "agree"}}]}], "doubts": ["Some of these results are doubtful; see the notes after them."], "notes_on_the_results": {"caution": ["No singlet minimum was found for CuH2(hfac). In ωB97X-D3(BJ) every such start rearranged, the best to a form at least 352 kJ/mol lower, in which a new H–H bond has formed. So the values below are for a high-lying triplet, and not for what the pair would really form."], "doubts": ["In ωB97X-D3(BJ) CuH2(hfac) has a singlet form at least 352 kJ/mol lower, in which a new H–H bond has formed, so it may not last."]}, "run_times": ["search over shapes, conformers and spins, with the learned potential OrbMol-v2, 3 runs (2 to 17 atoms): 12 to 90 s each on 4 vCPUs (AMD EPYC, Intel Xeon).", "ωB97X-D3(BJ) relaxations and vibrations, and single points in four functionals, in PySCF, 2 runs (15 to 17 atoms): 1,725 to 6,062 s each on 16 vCPUs (AMD EPYC).", "ωB97X-D3(BJ) relaxations and vibrations, and single points in four functionals, in PySCF (2 atoms): 8 s on 4 vCPUs (AMD EPYC).", "search for a reaction's path, with the learned potential OrbMol-v2, 4 runs (17 atoms): 244 to 901 s each on 16 vCPUs (AMD EPYC, Intel Xeon).", "ωB97X-D3(BJ) single points along a path, in PySCF (17 atoms): 2,955 s on 16 vCPUs (AMD EPYC).", "ωB97X-D3(BJ) saddle search and vibrations, and single points in four functionals, in PySCF (17 atoms): 11,755 s on 16 vCPUs (AMD EPYC)."]}